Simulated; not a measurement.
{"series": "Substitutional Re at the 1/2⟨110⟩ 60° dislocation in fcc elements", "what_changes": "the host", "about": "These values are gathered from the members' own records, and the series may have further members that aren't given here. A pair of members is compared in the methods that have both. The methods disagree on it if two put it in opposite orders, each by more than any stated margin, and it's otherwise too close to tell if one is within that margin. Signs are counted likewise. A percentage is null where the mean size is within the margin. Agreement between methods doesn't show that they're right.", "quantities": [{"quantity": "the binding energy at the best place found, in eV (positive for attraction)", "methods_and_checks": ["Plane-wave PAW DFT, on periodic arrays of dislocations 1 to 4 nm apart. PBEsol relaxed the structures, or RPBE those of Fe, Co and Ni, and the other methods are single points. This kind of calculation narrowly missed its check against measurements. r²SCAN gave 9 of 13 bindings within a factor of 1.5 (median error 18%), while H in Al, N in Fe, O in Ta and Ag in Al were 36 to 70% too weak. Differences between like cases had 13 of 16 signs right, but a median error of 53%, where 50% was allowed. That covers only the hosts Al, Fe, Ni, Cu, Ag, Ta and W."], "members": [{"member": "Al", "PBEsol": 0.13, "r²SCAN": 0.08, "RPBE": 0.14}, {"member": "Cu", "PBEsol": 0.09, "r²SCAN": 0.08, "RPBE": 0.01}, {"member": "Rh", "PBEsol": 0.16, "r²SCAN": 0.16, "RPBE": 0.12}, {"member": "Ir"}, {"member": "Pt", "note": "Its record lists doubts.", "PBEsol": -0.02, "r²SCAN": -0.03, "RPBE": -0.02}, {"member": "Au", "note": "Its record lists doubts.", "PBEsol": 0.01, "r²SCAN": 0.04, "RPBE": 0.05}]}]}